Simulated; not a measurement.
{"series": "Reactions of NiH(tmeda)Cl in the gas: exchange at Ni–Cl", "what_changes": "the other molecule", "about": "These values are gathered from the members' own records, and the series may have further members that aren't given here. A pair of members is compared in the methods that have both. The methods disagree on it if two put it in opposite orders, each by more than any stated margin, and it's otherwise too close to tell if one is within that margin. Signs are counted likewise. A percentage is null where the mean size is within the margin. Agreement between methods doesn't show that they're right.", "quantities": [{"quantity": "the reaction's enthalpy at 298 K, in kJ/mol", "methods_and_checks": ["Single points in def2-TZVPD in PySCF, on ωB97X-D3(BJ) structures (or in a few cases ωB97X-V's) that the learned potential OrbMol-v2 proposed, with harmonic thermal terms. Each is one reaction of free molecules in the gas, which was listed by rule, and the pair may react faster in another way. Against measurements on small molecules, ωB97M-V missed three of our five marks. Its reaction enthalpies are off by 7 kJ/mol on average (8%) in 27 cases with no transition metal, which passed, and by 20 (24%) in 14 with one, which missed. Its 16 rates of abstraction are off threefold on average, which passed. Its 12 other rates are off twentyfold, and their changes between like cases by 106%, which missed. The worst are its only two of transition metals: Ti(NMe2)4 with NH3 is ten million times too slow, for no known reason, and Fe(CO)4 with H2, which changes spin, 20,000 times too fast. Its 20 activation energies are off by 7 kJ/mol (42%), which missed. In that order CCSD(T), which lacks that Ti case, is off by 6%, 16%, elevenfold, eightfold and 21%. Four more cases have no calculated rate. Nearly all the rates are of silanes and germanes, and none is of Mo, W, Ru, Rh or Ir, nor of an exchange between centres, a silylation, an addition to an oxo or a transfer of O."], "members": [{"member": "NiH(tmeda)Cl + AlH3 → NiH2(tmeda) + AlH2Cl (tmeda is tetramethylethylenediamine, C6H16N2) (NiH(tmeda)Cl as a triplet)", "note": "Its own record has doubts.", "ωB97M-V": -15.1, "PW6B95-D3(BJ)": -14.1, "PBE0-D3(BJ)": -10.2, "r²SCAN-D4": -42.6}, {"member": "NiH(tmeda)Cl + BH3 → NiH2(tmeda) + BH2Cl (tmeda is tetramethylethylenediamine, C6H16N2) (NiH(tmeda)Cl as a triplet)", "note": "Its own record has doubts.", "ωB97M-V": 49.2, "PW6B95-D3(BJ)": 47.6, "PBE0-D3(BJ)": 50.0, "r²SCAN-D4": 21.4}, {"member": "NiH(tmeda)Cl + H2 → NiH2(tmeda) + HCl (tmeda is tetramethylethylenediamine, C6H16N2) (NiH(tmeda)Cl as a triplet)", "note": "Its own record has doubts.", "ωB97M-V": 135.7, "PW6B95-D3(BJ)": 139.3, "PBE0-D3(BJ)": 139.3, "r²SCAN-D4": 116.5}, {"member": "NiH(tmeda)Cl + SiH4 → NiH2(tmeda) + SiH3Cl (tmeda is tetramethylethylenediamine, C6H16N2) (NiH(tmeda)Cl as a triplet)", "note": "Its own record has doubts.", "ωB97M-V": 61.2, "PW6B95-D3(BJ)": 63.2, "PBE0-D3(BJ)": 66.2, "r²SCAN-D4": 37.5}], "agreement": {"margin": 4.0, "all methods": {"on_each_member's_sign": {"agree": 4, "disagree": 0}, "on_each_pair's_order": {"agree": 6, "disagree": 0}}, "PW6B95-D3(BJ) against ωB97M-V": {"on_each_member's_sign": {"agree": 4, "disagree": 0}, "on_each_pair's_order": {"agree": 6, "disagree": 0}, "mean_difference": 1.25, "mean_absolute_difference_as_percent_of_the_mean_size": 3.1, "mean_absolute_difference_in_changes_between_members_as_percent_of_their_mean_size": 3.6}, "PBE0-D3(BJ) against ωB97M-V": {"on_each_member's_sign": {"agree": 4, "disagree": 0}, "on_each_pair's_order": {"agree": 6, "disagree": 0}, "mean_difference": 3.58, "mean_absolute_difference_as_percent_of_the_mean_size": 5.5, "mean_absolute_difference_in_changes_between_members_as_percent_of_their_mean_size": 3.0}, "r²SCAN-D4 against ωB97M-V": {"on_each_member's_sign": {"agree": 4, "disagree": 0}, "on_each_pair's_order": {"agree": 6, "disagree": 0}, "mean_difference": -24.5, "mean_absolute_difference_as_percent_of_the_mean_size": 37.6, "mean_absolute_difference_in_changes_between_members_as_percent_of_their_mean_size": 6.4}}}, {"quantity": "the enthalpy of the fastest path's highest saddle over the free reactants at 298 K, in kJ/mol", "methods_and_checks": ["Single points in def2-TZVPD in PySCF, on ωB97X-D3(BJ) structures (or in a few cases ωB97X-V's) that the learned potential OrbMol-v2 proposed, with harmonic thermal terms. Each is one reaction of free molecules in the gas, which was listed by rule, and the pair may react faster in another way. Against measurements on small molecules, ωB97M-V missed three of our five marks. Its reaction enthalpies are off by 7 kJ/mol on average (8%) in 27 cases with no transition metal, which passed, and by 20 (24%) in 14 with one, which missed. Its 16 rates of abstraction are off threefold on average, which passed. Its 12 other rates are off twentyfold, and their changes between like cases by 106%, which missed. The worst are its only two of transition metals: Ti(NMe2)4 with NH3 is ten million times too slow, for no known reason, and Fe(CO)4 with H2, which changes spin, 20,000 times too fast. Its 20 activation energies are off by 7 kJ/mol (42%), which missed. In that order CCSD(T), which lacks that Ti case, is off by 6%, 16%, elevenfold, eightfold and 21%. Four more cases have no calculated rate. Nearly all the rates are of silanes and germanes, and none is of Mo, W, Ru, Rh or Ir, nor of an exchange between centres, a silylation, an addition to an oxo or a transfer of O."], "members": [{"member": "NiH(tmeda)Cl + BH3 → NiH2(tmeda) + BH2Cl (tmeda is tetramethylethylenediamine, C6H16N2) (NiH(tmeda)Cl as a triplet)", "note": "Its own record has doubts.", "ωB97M-V": -5.5, "PW6B95-D3(BJ)": -6.3, "PBE0-D3(BJ)": -5.9, "r²SCAN-D4": -4.6}, {"member": "NiH(tmeda)Cl + SiH4 → NiH2(tmeda) + SiH3Cl (tmeda is tetramethylethylenediamine, C6H16N2) (NiH(tmeda)Cl as a triplet)", "note": "Its own record has doubts.", "ωB97M-V": 76.1, "PW6B95-D3(BJ)": 70.4, "PBE0-D3(BJ)": 73.1, "r²SCAN-D4": 46.3}], "agreement": {"margin": 4.0, "all methods": {"on_each_member's_sign": {"agree": 2, "disagree": 0}, "on_each_pair's_order": {"agree": 1, "disagree": 0}}, "PW6B95-D3(BJ) against ωB97M-V": {"on_each_member's_sign": {"agree": 2, "disagree": 0}, "on_each_pair's_order": {"agree": 1, "disagree": 0}, "mean_difference": -3.25, "mean_absolute_difference_as_percent_of_the_mean_size": 8.0, "mean_absolute_difference_in_changes_between_members_as_percent_of_their_mean_size": 6.0}, "PBE0-D3(BJ) against ωB97M-V": {"on_each_member's_sign": {"agree": 2, "disagree": 0}, "on_each_pair's_order": {"agree": 1, "disagree": 0}, "mean_difference": -1.7, "mean_absolute_difference_as_percent_of_the_mean_size": 4.2, "mean_absolute_difference_in_changes_between_members_as_percent_of_their_mean_size": 3.2}, "r²SCAN-D4 against ωB97M-V": {"on_each_member's_sign": {"agree": 2, "disagree": 0}, "on_each_pair's_order": {"agree": 1, "disagree": 0}, "mean_difference": -14.4, "mean_absolute_difference_as_percent_of_the_mean_size": 37.6, "mean_absolute_difference_in_changes_between_members_as_percent_of_their_mean_size": 37.6}}}]}